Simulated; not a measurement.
{"property": "segregation of a dopant, solute or vacancy to a planar fault", "host": "Nb", "host_structure": "bcc", "fault": "top of the slip by 1/2[1 -1 1] on (1 1 0)", "guest": "Te on a site of Nb", "series": ["Guests on sites of Nb at the top of the slip by 1/2[1 -1 1] on (1 1 0) in bcc Nb"], "definition": "A segregation energy is that of the cell with the guest at a site, less that with it at the reference, 10.6 Å from the fault's middle. A negative one means that the fault binds the guest. The crystal has slipped by 0.50 of the vector, where its energy is highest, so a negative one lowers the barrier to slip.", "method": "r²SCAN, with plane waves and PAW, in a fixed periodic cell of 108 sites, in which the faults lie 21 Å apart and the guest 9.3 Å from its images. The learned potential PET-MAD, which knows no charge, relaxed 15 starts, with the guest or its neighbours pushed off each site. r²SCAN relaxed every atom, from each ideal site, keeping each start's symmetry, with each atomic plane's centre held sideways. The plane waves faded out smoothly about a cutoff of 330 eV, with Gaussian smearing of 0.2 eV, and energies are taken to zero width. It was relaxed on 4×3×1 k-points, and its energy is on 7×6×2 (generalised). The DFT code's search for lower electronic states ran on each final structure, on the coarser mesh, and included magnetic ones. PBEsol and RPBE repeated the main sites as single points on r²SCAN's structures, at 300 and 300 eV. The structures were scaled by 0.991 for PBEsol and 1.008 for RPBE, which brings the pure host to that functional's own volume. There is no spin–orbit coupling, and no vibration or temperature. Neighbours are listed out to 3.49 Å, or to 1.22 times the nearest one's distance if that is more.", "known_errors": "These segregation energies haven't been checked against measurements. Wider or longer cells, or denser k-meshes, moved the energies of ten substitutional solutes in nonmagnetic elemental metals by 0.005 eV (5%) on average, and at most by 0.02. Larger cells weren't tried in compounds. A search with three times the starts and no symmetry changed one of 13 cases drawn at random, none of them an interstitial, by over 0.01 eV. That was Ni in TiN, by 0.06, which can leave its site in several directions. A metal's expansion is an estimate, corrected by the finer mesh's stress and a guessed stiffness, and can differ by 0.05 Å from its relaxed structure's.", "segregation_energy_on_the_site_nearest_the_fault's_middle_eV": {"r2SCAN": -0.179, "PBEsol": -0.198, "RPBE": -0.204}, "agreement": "The methods agree on the sign. They span 0.025, or 13% of their mean size.", "sites": [{"height_ang": -1.25, "segregation_energy_eV": {"r2SCAN": -0.179, "PBEsol": -0.198, "RPBE": -0.204}, "r2SCAN": {"without_the_guest": {"neighbours_ang": "4 Nb at 2.861, 2 Nb at 2.868, 2 Nb at 2.882, 2 Nb at 3.304, 2 Nb at 3.310", "bader_charge_e": -0.02}, "neighbours_ang": "1 Nb at 2.847, 1 Nb at 2.857, 2 Nb at 2.904, 1 Nb at 2.913, 2 Nb at 2.921, 1 Nb at 2.928, 2 Nb at 3.234, 1 Nb at 3.248, 1 Nb at 3.279", "move_off_the_site_ang": 0.13, "bader_charge_e": -1.11, "segregation_on_the_coarser_mesh_eV": -0.171}}, {"height_ang": -3.6, "segregation_energy_eV": {"r2SCAN": 0.217, "PBEsol": 0.213, "RPBE": 0.198}, "r2SCAN": {"without_the_guest": {"neighbours_ang": "2 Nb at 2.846, 4 Nb at 2.861, 2 Nb at 2.868, 2 Nb at 3.291, 2 Nb at 3.304, 2 Nb at 3.310", "bader_charge_e": 0.02}, "neighbours_ang": "2 Nb at 2.904, 1 Nb at 2.913, 1 Nb at 2.920, 2 Nb at 2.928, 1 Nb at 2.949, 1 Nb at 2.955, 1 Nb at 3.262, 2 Nb at 3.268, 1 Nb at 3.278, 2 Nb at 3.337", "move_off_the_site_ang": 0.02, "bader_charge_e": -1.09, "segregation_on_the_coarser_mesh_eV": 0.219}}, {"height_ang": -5.91, "segregation_energy_eV": {"r2SCAN": 0.102}, "r2SCAN": {"without_the_guest": {"neighbours_ang": "2 Nb at 2.846, 6 Nb at 2.862, 2 Nb at 3.291, 4 Nb at 3.305", "bader_charge_e": 0.01}, "neighbours_ang": "2 Nb at 2.913, 5 Nb at 2.919, 1 Nb at 2.923, 2 Nb at 3.285, 1 Nb at 3.288, 1 Nb at 3.297, 2 Nb at 3.312", "move_off_the_site_ang": 0.03, "bader_charge_e": -1.1, "segregation_on_the_coarser_mesh_eV": 0.112}}, {"height_ang": -8.25, "segregation_energy_eV": {"r2SCAN": -0.012}, "r2SCAN": {"without_the_guest": {"neighbours_ang": "8 Nb at 2.862, 6 Nb at 3.305", "bader_charge_e": 0.0}, "neighbours_ang": "7 Nb at 2.925, 1 Nb at 2.928, 2 Nb at 3.289, 3 Nb at 3.300, 1 Nb at 3.305", "move_off_the_site_ang": 0.01, "bader_charge_e": -1.1, "segregation_on_the_coarser_mesh_eV": -0.001}}, {"height_ang": -10.59, "role": "the reference", "stands_at_eV": 0.0, "r2SCAN": {"without_the_guest": {"neighbours_ang": "8 Nb at 2.861, 6 Nb at 3.304", "bader_charge_e": 0.0}, "neighbours_ang": "4 Nb at 2.921, 4 Nb at 2.927, 2 Nb at 3.287, 4 Nb at 3.299", "move_off_the_site_ang": 0.0, "bader_charge_e": -1.09}}], "change_in_the_fault's_energy_for_each_percent_of_those_sites_mJ_per_m2": {"about": "It's an estimate for dilute guests spread at random, with no segregation. One part sums the energies on the 6 atomic planes of Nb nearest the fault, and is uncertain by about 1.5, from the reference alone. The other is from the fault's own stress, as each per cent changes the lattice by +0.048%, taken as alike along all axes.", "r2SCAN": 6.7, "its_parts": {"from_the_sites": 5.8, "from_the_lattice": 0.9}}, "relaxation_volume_at_the_reference_from_the_cell's_pressure_r2SCAN_ang3": 2.6, "clean_fault_r2SCAN": {"energy_mJ_per_m2": 670, "expansion_along_the_normal_ang": 0.15, "volume_for_each_site_ang3": 18.16}, "perfect_crystal_r2SCAN": {"space_group": "Im-3m (229)", "unstrained_cell_to_which_the_indices_refer": {"a_ang": 3.304, "b_ang": 3.304, "c_ang": 3.304, "alpha": 90.0, "beta": 90.0, "gamma": 90.0}, "bulk_modulus_at_fixed_shape_and_sites_GPa": 174}, "structures_r2SCAN": {"about": "The atoms are those nearest the guest, in Å from it, with z along the fault's normal.", "cell_ang": [[7.629, -5.395, 0.0], [1.907, 10.79, 0.0], [-1.431, 0.0, 21.181]], "at_a_height_of_-1.25_ang": ["Te 0.000 0.000 0.000", "Nb -1.000 -1.357 -2.295", "Nb 1.008 1.386 -2.286", "Nb 0.948 -2.739 0.142", "Nb -2.903 0.071 0.115", "Nb 2.910 -0.042 0.114", "Nb -0.938 2.760 0.156", "Nb 1.414 0.041 2.558", "Nb -1.422 0.012 2.559", "Nb 1.913 -1.348 -2.230", "Nb -1.903 1.375 -2.226", "Nb -1.909 -2.624 0.147", "Nb 1.913 2.659 0.151", "Nb -0.480 -2.761 2.673", "Nb 0.481 2.796 2.683", "Nb 2.370 -2.680 2.628", "Nb -2.378 2.715 2.637", "Nb 0.004 0.015 -4.563", "Nb -0.008 -4.030 -2.196", "Nb 0.008 4.058 -2.193", "Nb -3.844 -1.323 -2.225", "Nb 3.839 1.356 -2.227", "Nb -3.809 2.712 0.134", "Nb -4.251 0.009 2.640", "Nb -3.333 -2.709 2.654", "Nb 3.351 2.727 2.655", "Nb 0.478 -1.319 4.949", "Nb -0.485 1.350 4.954"], "at_the_reference": ["Te 0.000 0.000 0.000", "Nb 0.978 1.371 -2.387", "Nb -0.978 -1.371 2.387", "Nb 0.975 1.374 2.387", "Nb -0.975 -1.374 -2.387", "Nb -0.972 2.760 -0.002", "Nb 0.972 -2.760 0.002", "Nb 2.928 -0.003 -0.002", "Nb -2.928 0.003 0.002", "Nb 1.901 2.682 -0.002", "Nb -1.901 -2.682 0.002", "Nb -1.904 1.350 2.331", "Nb -1.904 1.348 -2.333", "Nb 1.904 -1.348 2.333", "Nb 1.904 -1.350 -2.331", "Nb 3.815 -2.697 0.000", "Nb -0.004 4.049 2.347", "Nb 0.004 -4.049 -2.347", "Nb -0.003 4.048 -2.350", "Nb 3.822 1.342 2.347", "Nb -3.822 -1.342 -2.347", "Nb 0.003 -4.048 2.350", "Nb 0.003 0.000 -4.682", "Nb -0.003 0.000 4.682", "Nb 3.821 1.345 -2.349", "Nb -3.821 -1.345 2.349"]}, "run_times": ["r²SCAN relaxation of the perfect crystal, in the DFT code (1 atoms): 10 s on 8 vCPUs (AMD EPYC).", "r²SCAN single points of the perfect crystal, in the DFT code (9 atoms): 92 s on 8 vCPUs (AMD EPYC).", "r²SCAN relaxations and single points along a slip, in the DFT code (9 atoms): 544 s on 16 vCPUs (AMD EPYC).", "a search of a guest's sites and forms on the learned potential PET-MAD (108 atoms): 33 s on 16 vCPUs (AMD EPYC).", "r²SCAN runs of the wide cell without a guest, in the DFT code, 2 runs (108 atoms): 240 to 439 s each on 16 vCPUs (AMD EPYC).", "r²SCAN relaxation and single point of a guest at one site, in the DFT code, 5 runs (108 atoms): 1,117 to 1,482 s each on 16 vCPUs (AMD EPYC).", "PBEsol search for the perfect crystal's volume, in the DFT code (1 atoms): 4 s on 8 vCPUs (AMD EPYC).", "PBEsol single points on r²SCAN's structures, in the DFT code, 3 runs (108 atoms): 423 to 462 s each on 16 vCPUs (AMD EPYC).", "RPBE search for the perfect crystal's volume, in the DFT code (1 atoms): 4 s on 8 vCPUs (AMD EPYC).", "RPBE single points on r²SCAN's structures, in the DFT code, 3 runs (108 atoms): 483 to 625 s each on 16 vCPUs (AMD EPYC)."]}